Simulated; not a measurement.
{"formula": "CsCdAsO4", "space_group": "R-3", "property": "band gap", "method": {"name": "HSE06, without phonons or spin–orbit coupling, but for the values that name the coupling", "program": "dft", "known_error": "In our tests on crystals other than halides to which it gave 4 to 6 eV, HSE06 missed 14 measured band gaps by 0.4 eV on average, nearly always too narrow, and 28 edges of absorption by as much, either way."}, "notes": ["HSE06's band edges were sought on its k-mesh, at points where the ground state's bands lie at or near their edges, and where its own levels pointed to a narrower gap. So a place that symmetry doesn't fix is usually taken from those bands, and is only rough.", "Coordinates of k are in the reciprocal axes of the conventional cell."], "caution": "The crystal's structure or ground state is in some doubt; see the notes after the results.", "structure": {"cell": {"a": 5.395, "c": 31.361}, "sites": [["Cs", "6c", 0, 0, 0.2104], ["Cd", "6c", 0, 0, 0.3376], ["As", "6c", 0, 0, 0.0593], ["O", "6c", 0, 0, 0.1127], ["O", "18f", 0.0149, 0.3074, 0.9582]], "relaxed_in": "r²SCAN", "starting_structure": "a guess, made by putting other elements into another crystal's structure, and relaxing or resizing it with learned potentials"}, "values": {"band_gap_eV": 4.11, "gap_type": "indirect", "valence_top_at": "near k = (0.67, −0.34, 0.25)", "conduction_bottom_at": "Γ", "least_direct_gap_eV": 4.3, "least_direct_gap_at": "Γ", "band_gap_with_spin_orbit_eV": 4.1}, "ground_state": {"method": "r²SCAN", "program": "dft", "energy_above_hull_meV_per_atom": 0, "band_gap_eV": 3.02, "magnetic_order": "none"}, "notes_on_the_results": {"notes": ["The gap with spin–orbit coupling is HSE06's, less the 0.01 eV that the coupling takes from the gap in r²SCAN on this structure.", "The remaining notes are on the crystal's structure and ground state.", "Learned potentials relaxed some other structures of this formula and put them higher, and DFT didn't calculate them, so one may still be lower."]}, "run_times": {"this_property": ["HSE06 single point with band energies (14 atoms, 25 k-points, bands at 4 k-points): 30 s on 16 vCPUs (Intel Xeon).", "r²SCAN+SOC single point with band energies (14 atoms, 49 k-points, with a search for the band edges over many further k-points): 24 s on 16 vCPUs (Intel Xeon).", "Together these used 14 vCPU-minutes.", "Of these, the runs added for a study of the band edges with spin–orbit coupling (methods run: r²SCAN+SOC) used 6.4 vCPU-minutes.", "A calculation may also rest on runs that weren't added for it."]}}